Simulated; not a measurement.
{"reaction": "Cu(acac)2 + Cl → Cu(CH3C(O)CHC(CH2)O)(acac) + HCl", "what": "Abstraction in the gas: Cl takes H from C.", "abbreviations": {"acac": "acetylacetonate, C5H7O2"}, "about": "One reaction of two uncharged molecules in the gas. The first is a precursor for atomic layer or chemical vapour deposition, a fragment of one or the product of its earlier exchanges, and the other a co-reactant, etchant, by-product or radical that it may meet. Such reactions run where doses overlap, and are only analogues of those on a surface. The reaction was listed by rule, so the same pair may react faster in another way, and its molecules may never have been made. Each is taken as a monomer, though some, such as BH3 and many of Al's, dimerise. Formulas show which atoms are joined, and no multiple bonds.", "method": {"program": "PySCF 2.15.1, in Gaussian basis sets with density fitting. Elements beyond Kr have scalar-relativistic core potentials, and lighter ones no relativity.", "search": "The learned potential OrbMol-v2 searched each molecule's shapes, conformers and spins. It sought the path from random guesses with the bonds half made, and by drawing the free molecules together, and followed each saddle down on both sides. Isomers of one complex are taken to interconvert freely.", "structures": "The lowest few forms of each molecule and the lowest path's saddles were relaxed in ωB97X-D3(BJ), in def2-TZVP with def2-SVP on C and H. So were that path's intermediates, and the reactants' complex and the deepest one where the potential binds them by over 34 kJ/mol, in one whole spin. That functional also gave the harmonic vibrations (by finite differences), the dipoles, the Mayer bond orders and the Hirshfeld charges, whose free atoms are spherical, spin-restricted Hartree–Fock ones.", "energies": "Single points on those structures in def2-TZVPD, with no counterpoise correction. ωB97M-V is the main method, and each molecule has the spin that is lowest in it. Open shells are unrestricted, and so is a singlet saddle, pair's complex or molecule with a partly filled d shell, where ωB97X-D3(BJ) finds that lower. Those states were tested for stability only in that functional, from which the others start. The d⁰ molecules of Cr, Ru and Os were tested too, unless a doubt says otherwise, but are taken as open shells only where all four functionals prefer that by 8 kJ/mol or more, since exact exchange favours it. Other singlet molecules are restricted and untested. r²SCAN has no exact exchange, and usually puts barriers too low. Spin–orbit coupling is left out, but for the levels of free O, OH and halogen atoms, which are from separate first-order PBE0 runs in our DFT code.", "thermal_terms": "Ideal gases at 1 bar, of rigid rotors with unscaled harmonic vibrations, each in one conformer. The entropy of modes under about 100 cm⁻¹ is damped by Grimme's formula. All the methods share these terms.", "rates": "Transition-state theory from the free reactants over each saddle, with Eckart's tunnelling. That is in series with their meeting, as hard spheres 5 Å across, and with the products' parting, by detailed balance with such a meeting (or for a single product, with its falling apart at kT/h). They're forward rates, in the limit of high pressure, with any complex in a steady state. An error of 10 kJ/mol changes one eightfold at 300 °C. The shared entropies' error can be tenfold too, and isn't in the spread."}, "known_errors": ["Against measurements on small molecules, ωB97M-V missed three of our five marks. Its reaction enthalpies are off by 7 kJ/mol on average (8%) in 27 cases with no transition metal, which passed, and by 20 (24%) in 14 with one, which missed. Its 16 rates of abstraction are off threefold on average, which passed. Its 12 other rates are off twentyfold, and their changes between like cases by 106%, which missed. The worst are its only two of transition metals: Ti(NMe2)4 with NH3 is ten million times too slow, for no known reason, and Fe(CO)4 with H2, which changes spin, 20,000 times too fast. Its 20 activation energies are off by 7 kJ/mol (42%), which missed. In that order CCSD(T), which lacks that Ti case, is off by 6%, 16%, elevenfold, eightfold and 21%. Four more cases have no calculated rate. Nearly all the rates are of silanes and germanes, and none is of Mo, W, Ru, Rh or Ir, nor of an exchange between centres, a silylation, an addition to an oxo or a transfer of O.", "In 47 random cases with a rate, most of them small, a separate search from other random starts gave one over ten times higher in 1 (2%), by 300,000 times, and over ten times lower in 2.", "DFT refines only the potential's lowest saddle for a stage, unless that fails. "], "molecules": {"Cu(acac)2": {"spin": "doublet", "reacting_bonds": ["C–H 1.10 Å, order 0.95"], "charges_e": ["Cu +0.65", "C -0.11"], "dipole_D": 0.0, "symmetry_number": 4}, "Cl": {"spin": "doublet", "dipole_D": 0.0, "symmetry_number": 1}, "Cu(CH3C(O)CHC(CH2)O)(acac)": {"spin": "triplet", "other_spins_over_it_kJ_mol": {"singlet, as one determinant that mixes spins (⟨S²⟩ is 1.02 in ωB97M-V), so the pure spin's gap can be twice this": {"ωB97M-V": 1.7, "PW6B95-D3(BJ)": 2.4, "PBE0-D3(BJ)": 1.9, "r²SCAN-D4": 2.9}}, "charges_e": ["Cu +0.65"], "dipole_D": 0.5, "symmetry_number": 1}, "HCl": {"spin": "singlet", "reacting_bonds": ["Cl–H 1.28 Å, order 0.99"], "charges_e": ["Cl -0.13"], "dipole_D": 1.26, "symmetry_number": 1}}, "reaction_enthalpy_at_298_K_kJ_mol": {"ωB97M-V": -35.3, "PW6B95-D3(BJ)": -40.6, "PBE0-D3(BJ)": -42.6, "r²SCAN-D4": -55.7, "range": "20.4 kJ/mol, 47% of their mean size", "signs": "agree"}, "of_which_zero_point_kJ_mol": -16.9, "reaction_entropy_at_298_K_J_mol_K": 27.5, "ωB97M-V_reaction_free_energy_at_1_bar_kJ_mol": {"100 °C": -45.8, "200 °C": -49.0, "300 °C": -52.4, "400 °C": -55.8}, "paths": [{"whole_spin": "triplet", "tries": 384, "path": "The lowest found. A lower one may exist.", "stages": [{"saddle_between": "the reactants' complex and the products' complex, by descents on the potential, whose saddle is like this one", "imaginary_mode_cm-1": "1062i", "enthalpy_over_the_free_reactants_at_298_K_kJ_mol": {"ωB97M-V": -10.0, "PW6B95-D3(BJ)": -26.7, "PBE0-D3(BJ)": -36.4, "r²SCAN-D4": -53.2, "range": "43.2 kJ/mol, 137% of their mean size", "signs": "agree"}, "of_which_zero_point_kJ_mol": -18.1, "entropy_at_298_K_J_mol_K": -107.6, "parting": ["C–H 1.31 Å, order 0.50"], "forming": ["Cl–H 1.52 Å, order 0.53"], "other_bonds_between_the_two": ["C–Cl 2.83 Å, order 0.13"], "charge_on_the_first_reactants_atoms_e": 0.19, "spin_on_them": 1.57, "structure_Å": "Cu 0.00 0.00 0.00; C 1.55 -0.80 3.83; H 1.27 -1.42 4.69; H 2.73 -1.31 3.53; H 1.82 0.23 4.05; C 0.78 -0.99 2.57; O 0.85 -0.05 1.73; C 0.07 -2.19 2.42; H 0.10 -2.93 3.23; C -0.68 -2.51 1.26; C -1.41 -3.83 1.17; H -1.28 -4.44 2.08; H -1.03 -4.38 0.30; H -2.48 -3.63 1.00; O -0.79 -1.75 0.26; C -1.53 0.70 -3.86; H -2.59 0.52 -3.62; H -1.14 -0.22 -4.33; H -1.45 1.53 -4.58; C -0.77 0.96 -2.58; O -0.85 0.02 -1.72; C -0.06 2.15 -2.43; H -0.07 2.87 -3.24; C 0.67 2.48 -1.27; C 1.41 3.79 -1.19; H 1.04 4.35 -0.31; H 1.29 4.40 -2.09; H 2.48 3.59 -1.02; O 0.78 1.74 -0.24; Cl 4.10 -1.91 3.29"}], "lowest_complexes_found": [{"what": "the reactants' complex", "enthalpy_over_the_free_reactants_at_298_K_kJ_mol": {"ωB97M-V": -89.4, "PW6B95-D3(BJ)": -94.4, "PBE0-D3(BJ)": -93.9, "r²SCAN-D4": -106.2, "range": "16.8 kJ/mol, 18% of their mean size", "signs": "agree"}, "entropy_at_298_K_J_mol_K": -113.6, "parting": ["C–H 1.10 Å, order 0.94"], "forming": ["Cl–H 3.59 Å, order 0.00"], "other_bonds_between_the_two": ["Cu–Cl 2.73 Å, order 0.20", "C–Cl 2.46 Å, order 0.44"], "charge_on_the_first_reactants_atoms_e": 0.3, "spin_on_them": 1.59}]}], "rates": {"°C": [100, 200, 300, 400], "log10_rate_constant_cm3_per_molecule_and_s": {"ωB97M-V": [-10.7, -10.9, -10.9, -11.0], "PW6B95-D3(BJ)": [-9.4, -9.5, -9.7, -9.8], "PBE0-D3(BJ)": [-9.4, -9.4, -9.4, -9.4], "r²SCAN-D4": [-9.4, -9.4, -9.3, -9.3], "range": [1.3, 1.5, 1.6, 1.7]}, "ωB97M-V_log10_chance_per_collision": [-1.3, -1.5, -1.6, -1.7], "ωB97M-V_limited_at_300_°C_by": "a saddle", "ωB97M-V_tunnelling_factor_at_the_highest_saddle": [1.0, 1.0, 1.0, 1.0]}, "run_times": ["search over shapes, conformers and spins, with the learned potential OrbMol-v2, 2 runs (28 to 29 atoms): 70 to 110 s each on 16 vCPUs (AMD EPYC, Intel Xeon).", "ωB97X-D3(BJ) relaxations and vibrations, and single points in four functionals, in PySCF, 2 runs (28 to 29 atoms): 5,651 to 11,018 s each on 16 vCPUs (AMD EPYC).", "ωB97X-D3(BJ) relaxations and vibrations, and single points in four functionals, in PySCF, 2 runs (1 to 2 atoms): 4 to 8 s each on 4 vCPUs (AMD EPYC).", "search over shapes, conformers and spins, with the learned potential OrbMol-v2 (2 atoms): 10 s on 4 vCPUs (AMD EPYC).", "search for a reaction's path, with the learned potential OrbMol-v2, 2 runs (30 atoms): 1,259 to 1,469 s each on 16 vCPUs (AMD EPYC, Intel Xeon).", "ωB97X-D3(BJ) saddle search and vibrations, and single points in four functionals, in PySCF (30 atoms): 17,861 s on 16 vCPUs (AMD EPYC).", "ωB97X-D3(BJ) relaxation of a complex, its vibrations, and single points in four functionals, in PySCF (30 atoms): 11,232 s on 16 vCPUs (AMD EPYC)."]}